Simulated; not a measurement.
{"title": "Bi (adatom) + Si (top layer) → Bi (top layer) + Si (adatom), on Si(001)-2×1", "sort": "incorporation of an adatom", "process": "epitaxy on Si from the vapour, or its doping, pretreatment or contamination", "equation": "Bi (adatom) + Si (top layer) → Bi (top layer) + Si (adatom)", "surface": "Si(001)-2×1: rows of dimers, eight to a cell. It is clean.", "series": [{"series": "incorporation of an adatom, as the dopant changes (crystal: Si; face: (001)-2×1; cover: none)", "what_changes": "the dopant", "here": "Bi"}, {"series": "incorporation of an adatom, as the crystal changes (dopant: Bi; face: (001)-2×1; cover: none)", "what_changes": "the crystal", "here": "Si"}, {"series": "incorporation of an adatom, as the strain changes (dopant: Bi; crystal: Si; face: (001)-2×1; cover: none)", "what_changes": "the strain", "here": "none"}, {"series": "incorporation of an adatom, as the top layers change (dopant: Bi; crystal: Si; face: (001)-2×1; cover: none)", "what_changes": "the top layers", "here": "the crystal's own"}], "method": {"slab": "The slab has 7 atomic layers, and was built at the bulk's r²SCAN+rVV10 lattice constants. Its lowest two layers are held, as is the underside's ending of H. The top's reconstruction and cover were chosen, and weren't tested against others. For this record DFT relaxed all but the 64 held atoms of the slab's 145 (BiSi₁₁₂H₃₂), in a periodic cell of 15.37 by 15.37 Å at 90° (2.36 nm²) that is 25 Å high.", "dft": "Plane-wave PAW DFT in our DFT code, with a cutoff of 510 eV (around which the plane waves fade out), the single k-point (0.25, 0.25), Gaussian smearing of 0.02 eV and a dipole correction. Structures were converged on r²SCAN+rVV10's own forces, to 0.03 eV/Å unless a doubt says otherwise, by our optimiser, in which a learned potential only chooses the next point. Each energy is then a single point with a search for lower electronic states, magnetic ones included. The values in HSE06-D3(BJ), rev-vdW-DF2 and RPBE are such single points on r²SCAN+rVV10's structures, and not those methods' own minima or saddles. RPBE has no dispersion term, so can put a state that dispersion binds, as it does a large adsorbed molecule, far too high.", "search": "Where a state's sites or forms were searched, that was done with the potential PET-MAD (PET-MAD-S 1.6, learned from r²SCAN without spin), with D3(BJ) added. DFT relaxed the lowest few, and its lowest is given, passing over any that were seen to have split or swapped atoms. A lower form may exist.", "warnings": "The optimiser's points go through the program's interface for dynamics, which can warn of a trajectory's energy whenever the search jumps to an unrelated structure. A real change of electronic state at a given structure shows against its single point, and is then listed as a doubt."}, "known_errors": ["This sort of energy hasn't been checked against measurements.", "On our structures, mostly of non-metals, VASP's single points repeated 133 of r²SCAN+rVV10's barriers to 0.008 eV on average (1% of their mean size), and 159 reaction energies to 0.012 eV (1%). A finer k-mesh moved such values by under 0.01 eV on average (under 1%), and by 0.17 eV at most.", "Energies are electronic ones, extrapolated to no smearing, with no zero-point, thermal or entropy terms and no spin–orbit coupling. They hold for this slab and coverage, and the slab's size wasn't varied for this case."], "values": [{"quantity": "incorporation energy", "definition": "The change in energy as an adatom of Bi and one Si atom of the top layer swap roles, which is negative where that is favoured. Each adatom is in the lowest place that was found near the site, other than those in which it enters the lattice, which can be lower. No path between the two was calculated.", "eV": {"r²SCAN+rVV10": -0.15, "HSE06-D3(BJ)": -0.19, "rev-vdW-DF2": -0.17, "RPBE": 0.03}, "agreement": "The slab's 3 methods with dispersion agree on the sign, and span 0.04 eV, or 27% of r²SCAN+rVV10's value."}], "notes": ["HSE06-D3(BJ)'s values are less sure, since the program warned of the state “Bi as an adatom” and the state “Bi in the top layer, and the Si atom that it displaced as an adatom nearby” (dispersion reference change)."], "states": {"about": "All of these are r²SCAN+rVV10's, unless a key names another method. An atom's number is its place in the cell, and a bonded neighbour is any atom within about 1.3 times the sum of the covalent radii, which at a saddle can be a mere contact. Bader's charges are left out where their basins were doubtful, and on a slab with covalent bonds between like atoms, where their signs can mislead. Löwdin's are on another scale, and are too positive by the electrons that their orbitals miss, as their mean shows. Atoms' moments are Hirshfeld's. A slab's gap and edges are those of the whole thin slab at its k-points, surface states and underside included, so they aren't the material's own. Those points omit Γ, so they can overstate even the slab's gap, and serve only to compare states. The dipole is the whole cell's, and is positive where its positive end is on top.", "each": [{"state": "Bi as an adatom", "formula": "BiSi₁₁₂H₃₂", "forms_relaxed_by_dft": 7, "bonded_neighbours_Å": {"Bi145": "Si15 2.66, Si16 2.68", "Si11": "Si23 2.32, Si12 2.33, Si27 2.33"}, "loewdin_charges_e": {"Bi145": 0.2, "Si11": 0.24, "mean of all atoms": 0.04}, "moments_muB": {"cell": 1.0, "Bi145": 0.83}, "gap_eV": {"r²SCAN+rVV10": 0.61, "HSE06-D3(BJ)": 0.99}, "band_edges_from_the_vacuum_eV": {"r²SCAN+rVV10": {"highest_filled": -5.13, "lowest_empty": -4.52}, "HSE06-D3(BJ)": {"highest_filled": -5.3, "lowest_empty": -4.31}}, "dipole_e_Å": -0.04, "positions_Å": "Si11 8.73 7.64 14.55; Si12 10.95 7.70 15.26; Si15 8.51 11.53 14.91; Si16 10.87 11.53 14.87; Si23 7.80 5.64 13.82; Si27 7.79 9.61 13.76; Bi145 9.71 11.53 17.29"}, {"state": "Bi in the top layer, and the Si atom that it displaced as an adatom nearby", "formula": "BiSi₁₁₂H₃₂", "forms_relaxed_by_dft": 8, "bonded_neighbours_Å": {"Si145": "Si16 2.36, Si12 2.37, Si28 2.42", "Bi11": "Si23 2.69, Si27 2.69, Si12 2.73"}, "loewdin_charges_e": {"Si145": 0.0, "Bi11": 0.18, "mean of all atoms": 0.04}, "moments_muB": {"cell": 1.0, "Si15": 0.55}, "gap_eV": {"r²SCAN+rVV10": 0.57, "HSE06-D3(BJ)": 0.92}, "band_edges_from_the_vacuum_eV": {"r²SCAN+rVV10": {"highest_filled": -5.16, "lowest_empty": -4.6}, "HSE06-D3(BJ)": {"highest_filled": -5.3, "lowest_empty": -4.38}}, "dipole_e_Å": -0.16, "positions_Å": "Bi11 8.18 7.70 15.55; Si12 10.87 7.84 15.05; Si16 10.72 11.36 15.03; Si23 7.77 5.76 13.74; Si27 7.72 9.63 13.73; Si28 11.49 9.60 13.54; Si145 12.13 9.67 15.88"}]}, "run_times": ["relaxations with the learned potential PET-MAD and D3(BJ), 2 runs (145 atoms): 245 to 752 s each on 8 vCPUs (AMD EPYC).", "r²SCAN+rVV10 relaxation in our DFT code, with the learned potential PET-MAD choosing the steps, 15 runs (145 atoms): 402 to 1,749 s each on 16 vCPUs (AMD EPYC, Intel Xeon).", "r²SCAN+rVV10 single point in our DFT code, with a search for lower electronic states, 15 runs (145 atoms): 143 to 534 s each on 16 vCPUs (AMD EPYC, Intel Xeon).", "rev-vdW-DF2 single point in our DFT code, with a search for lower electronic states, 2 runs (145 atoms): 166 to 294 s each on 16 vCPUs (Intel Xeon).", "RPBE single point in our DFT code, with a search for lower electronic states, 2 runs (145 atoms): 197 to 361 s each on 16 vCPUs (AMD EPYC 9755, Intel Xeon).", "HSE06-D3(BJ) single point in our DFT code, with a search for lower electronic states, 2 runs (145 atoms): 604 to 707 s each on 16 vCPUs (AMD EPYC)."]}